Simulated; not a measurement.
{"formula": "Hf6C4As", "space_group": "Cmcm", "property": "pair of antisites", "of": {"defect": "As and Hf on each other's sites", "charge": 0}, "method": {"name": "r²SCAN supercell, relaxed in a fixed cell", "program": "dft", "known_error": "It wasn't checked against measurement; in our tests larger cells changed it by up to 0.52 eV, and may change it by more where the two atoms aren't neighbours or leave their sites."}, "notes": ["Two nearby atoms of unlike elements, from among As and Hf, were exchanged in a supercell of 110 atoms that repeats every 10.1 Å, and all atoms were relaxed in the fixed cell.", "An element's sites are numbered in the order in which the structure lists them.", "The values leave out spin–orbit coupling."], "values": {"energy_to_exchange_two_nearby_atoms_eV": 7.24}, "structure": {"cell": {"a": 3.369, "b": 10.981, "c": 17.196}, "sites": [["Hf", "4a", 0, 0, 0], ["Hf", "4c", 0, 0.1513, 0.25], ["Hf", "8f", 0, 0.2744, 0.5776], ["Hf", "8f", 0, 0.4626, 0.1512], ["C", "8f", 0, 0.0904, 0.1235], ["C", "8f", 0, 0.361, 0.0401], ["As", "4c", 0, 0.8375, 0.25]], "relaxed_in": "r²SCAN", "starting_structure": "a guess, made by putting other elements into another crystal's structure, and relaxing or resizing it with learned potentials"}, "ground_state": {"method": "r²SCAN", "program": "dft", "energy_above_hull_meV_per_atom": 0, "magnetic_order": "none"}, "notes_on_the_results": {"notes": ["The cheapest pair is As–Hf2 (2.65 Å), whose exchange takes 7.24 eV.", "The mean distance to the atoms that were nearest to each site goes from 2.72 to 2.97 Å with Hf on As's site (1 As and 5 Hf, which end at 2.51 to 3.34 Å) and from 2.28 to 2.29 Å with As on Hf2's site (2 C). Those atoms are each site's nearest before the swap, and needn't be so afterwards. The distances that shorten by 0.4 Å or more, to under 3.6 Å, are 2 As–Hf from 3.17 to 2.68 Å, 1 As–Hf from 3.37 to 2.85 Å and 2 C–Hf from 3.86 to 3.28 Å. In all, 1 As and 1 Hf move by 0.7 to 0.8 Å.", "The final run's finer k-points raised the swap's energy by 0.08 eV, which is included. A learned potential (PET-OMat) gave DFT its first guess, and found no other low minimum by pushing the atoms around this pair, leaving aside any in which it goes back. Further pairs were relaxed only with that potential, which puts As–Hf4 (2.76 Å), As–Hf3 (3.21 Å) and As–Hf1 (4.65 Å) higher, though it can misrank them."]}, "run_times": {"this_property": ["The learned potential PET-OMat, relaxations of a supercell with an antisite pair (110 atoms, 4 defect positions): 59 s on 16 vCPUs (AMD EPYC).", "r²SCAN relaxation in a fixed cell, 2 runs (110 atoms, 16 k-points): 2.2 min (4 steps) and 2.3 min (5 steps) on 16 vCPUs (AMD EPYC).", "r²SCAN single point, 2 runs: 31 s (22 atoms, 540 k-points) and 8.0 min (110 atoms, 108 k-points) on 16 vCPUs (AMD EPYC).", "r²SCAN single point (22 atoms, 80 k-points): 80 s on 4 vCPUs (Intel Xeon).", "Together these used 3.8 vCPU-hours.", "Its runs, timed or not, include those on the perfect crystal."]}}